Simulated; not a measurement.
{"formula": "Zr9Cu2P4", "space_group": "P4/mbm", "property": "Bader charges", "method": {"name": "r²SCAN, with Bader's analysis of the density", "program": "our DFT code", "known_error": "In our tests on over 100 crystals, our DFT code's and VASP's mean charges of an element differed by 0.01 e in the median, and by about 0.3 e at most, in perchlorates, where our DFT code's match a calculation with all the electrons."}, "notes": ["Sites are numbered by element in the order of the structure's list, and are given only where an element's atoms differ by 0.05 e or more.", "A Bader charge is not an oxidation state: in a salt it's usually smaller, and in an alloy it also counts how the atoms share the space.", "Our own script averages the atoms' charges, and gives any maximum of the density on a bond between two like atoms of a non-metal or metalloid to those atoms.", "Electrons between the atoms, as in an electride, count as an atom's unless the density has a maximum there."], "values": {"mean_charges_e": {"Zr": 1.04, "Cu": -1.01, "P": -1.84}, "charges_of_unlike_sites_e": {"Zr1": 0.8, "Zr2": 0.72, "Zr3": 1.04, "Zr4": 1.26}, "mean_basin_volumes_Å3": {"Zr": 17.0, "Cu": 16.3, "P": 21.3}}, "structure": {"cell": {"a": 12.109, "c": 3.694}, "sites": [["Zr", "2a", 0, 0, 0], ["Zr", "4g", 0.0961, 0.5961, 0], ["Zr", "4h", 0.3827, 0.8827, 0.5], ["Zr", "8j", 0.1024, 0.8198, 0.5], ["Cu", "4g", 0.2563, 0.7563, 0], ["P", "8i", 0.0536, 0.2248, 0]], "relaxed_in": "r²SCAN", "starting_structure": "a guess, made by putting other elements into another crystal's structure, and relaxing or resizing it with learned potentials"}, "ground_state": {"method": "r²SCAN", "program": "our DFT code", "energy_above_hull_meV_per_atom": 0, "magnetic_order": "none"}, "run_times": {"this_property": ["Our DFT code, r²SCAN single point with Bader charges (30 atoms, 162 k-points): 27 s on 16 vCPUs (AMD EPYC)."]}}